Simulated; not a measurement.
{"reaction": "WCp2 + H2O → WHCp2(OH)", "what": "Oxidative addition in the gas: the metal inserts into the O–H bond of H2O.", "abbreviations": {"Cp": "cyclopentadienyl, C5H5"}, "about": "One reaction of two uncharged molecules in the gas. The first is a precursor for atomic layer or chemical vapour deposition, a fragment of one or the product of its earlier exchanges, and the other a co-reactant, etchant, by-product or radical that it may meet. Such reactions run where doses overlap, and are only analogues of those on a surface. The reaction was listed by rule, so the same pair may react faster in another way, and its molecules may never have been made. Each is taken as a monomer, though some, such as BH3 and many of Al's, dimerise. Formulas show which atoms are joined, and no multiple bonds.", "method": {"program": "PySCF 2.15.1, in Gaussian basis sets with density fitting. Elements beyond Kr have scalar-relativistic core potentials, and lighter ones no relativity.", "search": "The learned potential OrbMol-v2 searched each molecule's shapes, conformers and spins. It sought the path from random guesses with the bonds half made, and by drawing the free molecules together, and followed each saddle down on both sides. Isomers of one complex are taken to interconvert freely.", "structures": "The lowest few forms of each molecule and the lowest path's saddles were relaxed in ωB97X-D3(BJ), in def2-TZVP with def2-SVP on C and H. So were that path's intermediates, and the reactants' complex and the deepest one where the potential binds them by over 34 kJ/mol, in one whole spin. That functional also gave the harmonic vibrations (by finite differences), the dipoles, the Mayer bond orders and the Hirshfeld charges, whose free atoms are spherical, spin-restricted Hartree–Fock ones.", "energies": "Single points on those structures in def2-TZVPD, with no counterpoise correction. ωB97M-V is the main method, and each molecule has the spin that is lowest in it. Open shells are unrestricted, and so is a singlet saddle, pair's complex or molecule with a partly filled d shell, where ωB97X-D3(BJ) finds that lower. Those states were tested for stability only in that functional, from which the others start. The d⁰ molecules of Cr, Ru and Os were tested too, unless a doubt says otherwise, but are taken as open shells only where all four functionals prefer that by 8 kJ/mol or more, since exact exchange favours it. Other singlet molecules are restricted and untested. r²SCAN has no exact exchange, and usually puts barriers too low. Spin–orbit coupling is left out, but for the levels of free O, OH and halogen atoms, which are from separate first-order PBE0 runs in our DFT code.", "thermal_terms": "Ideal gases at 1 bar, of rigid rotors with unscaled harmonic vibrations, each in one conformer. The entropy of modes under about 100 cm⁻¹ is damped by Grimme's formula. All the methods share these terms.", "rates": "Transition-state theory from the free reactants over each saddle, with Eckart's tunnelling. That is in series with their meeting, as hard spheres 5 Å across, and with the products' parting, by detailed balance with such a meeting (or for a single product, with its falling apart at kT/h). They're forward rates, in the limit of high pressure, with any complex in a steady state. An error of 10 kJ/mol changes one eightfold at 300 °C. The shared entropies' error can be tenfold too, and isn't in the spread."}, "known_errors": ["Against measurements on small molecules, ωB97M-V missed three of our five marks. Its reaction enthalpies are off by 7 kJ/mol on average (8%) in 27 cases with no transition metal, which passed, and by 20 (24%) in 14 with one, which missed. Its 16 rates of abstraction are off threefold on average, which passed. Its 12 other rates are off twentyfold, and their changes between like cases by 106%, which missed. The worst are its only two of transition metals: Ti(NMe2)4 with NH3 is ten million times too slow, for no known reason, and Fe(CO)4 with H2, which changes spin, 20,000 times too fast. Its 20 activation energies are off by 7 kJ/mol (42%), which missed. In that order CCSD(T), which lacks that Ti case, is off by 6%, 16%, elevenfold, eightfold and 21%. Four more cases have no calculated rate. Nearly all the rates are of silanes and germanes, and none is of Mo, W, Ru, Rh or Ir, nor of an exchange between centres, a silylation, an addition to an oxo or a transfer of O.", "In 47 random cases with a rate, most of them small, a separate search from other random starts gave one over ten times higher in 1 (2%), by 300,000 times, and over ten times lower in 2.", "DFT refines only the potential's lowest saddle for a stage, unless that fails. "], "molecules": {"WCp2": {"spin": "triplet", "other_spins_over_it_kJ_mol": {"singlet, as one determinant that mixes spins (⟨S²⟩ is 0.99 in ωB97M-V), so the pure spin's gap can be twice this": {"ωB97M-V": 17.7, "PW6B95-D3(BJ)": 16.2, "PBE0-D3(BJ)": 18.0, "r²SCAN-D4": 18.8}}, "charges_e": ["W +0.20"], "dipole_D": 0.37, "symmetry_number": 10}, "H2O": {"spin": "singlet", "reacting_bonds": ["O–H 0.96 Å, order 1.00"], "dipole_D": 2.05, "symmetry_number": 2}, "WHCp2(OH)": {"spin": "singlet", "reacting_bonds": ["W–O 2.04 Å, order 0.94", "W–H 1.70 Å, order 0.90"], "charges_e": ["W +0.32"], "dipole_D": 2.23, "symmetry_number": 1}}, "the_parted_bond_in_the_product": "O–H 2.46 Å, order 0.00", "reaction_enthalpy_at_298_K_kJ_mol": {"ωB97M-V": -136.3, "PW6B95-D3(BJ)": -146.5, "PBE0-D3(BJ)": -135.2, "r²SCAN-D4": -151.0, "range": "15.8 kJ/mol, 11% of their mean size", "signs": "agree"}, "of_which_zero_point_kJ_mol": 12.2, "reaction_entropy_at_298_K_J_mol_K": -168.3, "ωB97M-V_reaction_free_energy_at_1_bar_kJ_mol": {"100 °C": -73.9, "200 °C": -57.6, "300 °C": -41.6, "400 °C": -25.8}, "paths": [{"whole_spin": "singlet", "tries": 208, "path": "The lowest found. A lower one may exist.", "stages": [{"saddle_between": "the reactants' complex and the product, by descents on the potential, whose saddle is like this one", "imaginary_mode_cm-1": "1338i", "enthalpy_over_the_free_reactants_at_298_K_kJ_mol": {"ωB97M-V": 28.6, "PW6B95-D3(BJ)": 12.6, "PBE0-D3(BJ)": 19.8, "r²SCAN-D4": 6.5, "range": "22.1 kJ/mol, 131% of their mean size", "signs": "agree"}, "of_which_zero_point_kJ_mol": 3.0, "entropy_at_298_K_J_mol_K": -159.3, "parting": ["O–H 1.25 Å, order 0.44"], "forming": ["W–O 2.23 Å, order 0.46", "W–H 1.82 Å, order 0.45"], "charge_on_the_first_reactants_atoms_e": 0.08, "structure_Å": "W 0.00 0.00 0.00; C -1.94 -1.20 0.31; H -2.89 -0.83 0.69; C -1.52 -1.23 -1.06; H -2.11 -0.88 -1.91; C -0.25 -1.90 -1.11; H 0.31 -2.14 -2.02; C 0.14 -2.28 0.22; H 1.00 -2.88 0.51; C -0.92 -1.85 1.07; H -0.91 -1.95 2.15; C 1.36 1.88 0.08; H 1.64 2.28 1.05; C 2.05 0.85 -0.60; H 3.03 0.44 -0.35; C 1.25 0.53 -1.76; H 1.52 -0.18 -2.54; C 0.07 1.37 -1.76; H -0.69 1.41 -2.53; C 0.15 2.21 -0.61; H -0.55 3.00 -0.34; O -0.10 0.76 2.09; H -0.97 0.95 1.21; H -0.47 0.09 2.68"}]}, {"whole_spin": "triplet", "tries": 160, "path": "The lowest found. A lower one may exist.", "stages": [{"saddle_between": "the reactants' complex and the product, by descents on the potential, whose saddle is like this one", "imaginary_mode_cm-1": "932i", "enthalpy_over_the_free_reactants_at_298_K_kJ_mol": {"ωB97M-V": 131.4, "PW6B95-D3(BJ)": 117.3, "PBE0-D3(BJ)": 120.5, "r²SCAN-D4": 96.1, "range": "35.3 kJ/mol, 30% of their mean size", "signs": "agree"}, "of_which_zero_point_kJ_mol": -2.0, "entropy_at_298_K_J_mol_K": -130.5, "parting": ["O–H 1.58 Å, order 0.23"], "forming": ["W–O 2.62 Å, order 0.39", "W–H 1.74 Å, order 0.67"], "charge_on_the_first_reactants_atoms_e": 0.32, "spin_on_them": 1.6, "structure_Å": "W 0.00 0.00 0.00; C -1.92 -0.60 1.06; H -2.61 0.14 1.45; C -1.99 -1.21 -0.23; H -2.71 -0.99 -1.01; C -0.92 -2.15 -0.33; H -0.71 -2.76 -1.20; C -0.19 -2.13 0.89; H 0.68 -2.74 1.12; C -0.80 -1.17 1.76; H -0.51 -0.95 2.78; C 0.91 1.77 1.08; H 1.03 1.78 2.16; C 1.89 1.34 0.13; H 2.86 0.89 0.35; C 1.35 1.54 -1.17; H 1.84 1.26 -2.10; C 0.05 2.09 -1.04; H -0.62 2.34 -1.86; C -0.23 2.23 0.35; H -1.14 2.65 0.78; O 1.98 -1.24 -1.18; H 1.74 -2.18 -1.24; H 0.55 -0.65 -1.52"}]}], "rates": {"whole_spin": "singlet", "°C": [100, 200, 300, 400], "log10_rate_constant_cm3_per_molecule_and_s": {"ωB97M-V": [-18.1, -17.2, -16.6, -16.1], "PW6B95-D3(BJ)": [-16.0, -15.5, -15.1, -14.8], "PBE0-D3(BJ)": [-16.9, -16.3, -15.8, -15.4], "r²SCAN-D4": [-15.2, -14.9, -14.6, -14.4], "range": [2.9, 2.3, 2.0, 1.7]}, "ωB97M-V_log10_chance_per_collision": [-8.9, -8.0, -7.4, -6.9], "ωB97M-V_limited_at_300_°C_by": "a saddle", "ωB97M-V_tunnelling_factor_at_the_highest_saddle": [3.4, 2.1, 1.6, 1.4]}, "doubts": ["A single product has to lose its energy in collisions, so at a reactor's low pressure the rate can be far lower, or the product may fall apart in another way.", "An open 5d shell has strong spin–orbit coupling, which is left out, and can move these energies by tens of kJ/mol.", "Some of these results are doubtful; see the notes after them."], "notes_on_the_results": {"doubts": ["The rate is the singlet path's, which the reactants in their lowest spins can reach only by a change of spin. That crossing wasn't calculated, and can make it far slower.", "The triplet path, which the reactants enter with no crossing, gives a log10 rate constant of -24.7 at 300 °C in ωB97M-V, which is what would remain if they never crossed on the way in."]}, "run_times": ["search over shapes, conformers and spins, with the learned potential OrbMol-v2, 3 runs (3 to 24 atoms): 13 to 312 s each on 4 vCPUs (AMD EPYC, Intel Xeon).", "ωB97X-D3(BJ) relaxations and vibrations, and single points in four functionals, in PySCF, 2 runs (21 to 24 atoms): 4,778 to 5,001 s each on 8 vCPUs (AMD EPYC).", "ωB97X-D3(BJ) relaxations and vibrations, and single points in four functionals, in PySCF (3 atoms): 18 s on 4 vCPUs (AMD EPYC).", "search for a reaction's path, with the learned potential OrbMol-v2, 4 runs (24 atoms): 923 to 987 s each on 16 vCPUs (AMD EPYC).", "ωB97X-D3(BJ) saddle search and vibrations, and single points in four functionals, in PySCF, 2 runs (24 atoms): 2,974 to 5,434 s each on 8 vCPUs (AMD EPYC)."]}